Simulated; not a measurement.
{"property": "segregation of a dopant, solute or vacancy to a planar fault", "host": "BN", "host_structure": "zinc-blende", "fault": "intrinsic stacking fault on (1 1 1)", "guest": "interstitial H, at a charge of +1", "series": ["Interstitials at the intrinsic stacking fault on (1 1 1) in zinc-blende BN"], "definition": "A segregation energy is that of the cell with the guest at a site, less that with it at the reference, 11.4 Å from the fault's middle. A negative one means that the fault binds the guest. The cell has a uniform background of opposite charge, and no free carriers. The record is for this charge alone, which needn't be the stable one. The fault is polar: in r²SCAN an electron's potential energy steps by +0.083 eV across it, as the height rises towards the cation face. So a positive guest lies 0.083 eV higher anywhere below the fault, until free carriers screen the step. Its energies are shifted to count from the crystal on the other side, with the repeated cell's own field taken out. Every method takes r²SCAN's step, so they agree more than they otherwise would.", "method": "r²SCAN, with plane waves and PAW, in a fixed periodic cell of 264 sites, in which the faults lie 23 Å apart and the guest 8.8 Å from its images. The learned potential PET-MAD, which knows no charge, relaxed 45 starts, in the empty spheres and bonds near the fault and far from it. r²SCAN relaxed every atom from 28 starts, among them the potential's lowest forms, shaken and without symmetry. The plane waves faded out smoothly about a cutoff of 510 eV, with Gaussian smearing of 0.01 eV, and energies are taken to zero width. The k-mesh was 3×3×1, shifted off Γ. The DFT code's search for lower electronic states ran on each final structure, and included magnetic ones. HSE06 and PBEsol repeated the main sites as single points on r²SCAN's structures, at 480 and 480 eV. The structures were scaled by 0.999 for PBEsol, which brings the pure host to that functional's own volume. There is no spin–orbit coupling, and no vibration or temperature. Neighbours are listed out to 1.91 Å, or to 1.22 times the nearest one's distance if that is more.", "known_errors": "No segregation energy has been checked against a measurement. Wider or longer cells moved ten guests' energies by 0.003 eV (3%) on average, and at most by 0.019. A search with about three times the starts, and harder shakes, changed one of 32 cases drawn at random by over 0.01 eV: an interstitial H, by 0.08. None of those guests had a lone pair.", "segregation_energy_on_the_lowest_site_found_in_the_fault's_own_layers_eV": {"r2SCAN": -0.144, "HSE06": -0.153, "PBEsol": -0.121}, "agreement": "The methods agree on the sign. They span 0.032, or 23% of their mean size.", "sites": [{"height_ang": -0.26, "segregation_energy_eV": {"r2SCAN": -0.02}, "r2SCAN": {"neighbours_ang": "1 N at 1.001, 1 B at 1.410, 1 N at 1.760, 2 B at 1.879", "bader_charge_e": 0.26, "gap_on_a_mesh_that_misses_the_band_edges_eV": 3.81}}, {"height_ang": -0.96, "segregation_energy_eV": {"r2SCAN": 0.001}, "r2SCAN": {"neighbours_ang": "1 N at 0.997, 1 B at 1.390, 1 B at 1.757, 1 N at 1.789", "bader_charge_e": 0.23, "gap_on_a_mesh_that_misses_the_band_edges_eV": 3.72}}, {"height_ang": 1.12, "segregation_energy_eV": {"r2SCAN": -0.144, "HSE06": -0.153, "PBEsol": -0.121}, "r2SCAN": {"neighbours_ang": "1 N at 0.983, 1 B at 1.422", "bader_charge_e": 0.24, "gap_on_a_mesh_that_misses_the_band_edges_eV": 4.14}}, {"height_ang": -1.79, "segregation_energy_eV": {"r2SCAN": 0.13}, "r2SCAN": {"neighbours_ang": "1 N at 0.994, 1 B at 1.386, 1 N at 1.834, 2 B at 1.890", "bader_charge_e": 0.23, "gap_on_a_mesh_that_misses_the_band_edges_eV": 3.5}}, {"height_ang": 1.83, "segregation_energy_eV": {"r2SCAN": -0.037}, "r2SCAN": {"neighbours_ang": "1 N at 1.002, 1 B at 1.407, 1 N at 1.747, 2 B at 1.872", "bader_charge_e": 0.27, "gap_on_a_mesh_that_misses_the_band_edges_eV": 3.92}}, {"height_ang": -2.37, "segregation_energy_eV": {"r2SCAN": 0.089}, "r2SCAN": {"neighbours_ang": "1 N at 1.000, 1 B at 1.400, 1 N at 1.758, 1 B at 1.860, 1 B at 1.893", "bader_charge_e": 0.25, "gap_on_a_mesh_that_misses_the_band_edges_eV": 3.66}}, {"height_ang": 2.49, "segregation_energy_eV": {"r2SCAN": 0.005}, "r2SCAN": {"neighbours_ang": "1 N at 1.000, 1 B at 1.396, 1 N at 1.768, 2 B at 1.870", "bader_charge_e": 0.25, "gap_on_a_mesh_that_misses_the_band_edges_eV": 3.84}}, {"height_ang": -3.05, "segregation_energy_eV": {"r2SCAN": 0.102}, "r2SCAN": {"neighbours_ang": "1 N at 1.002, 1 B at 1.397, 1 N at 1.739, 2 B at 1.876", "bader_charge_e": 0.26, "gap_on_a_mesh_that_misses_the_band_edges_eV": 3.78}}, {"height_ang": 3.21, "segregation_energy_eV": {"r2SCAN": -0.096}, "r2SCAN": {"neighbours_ang": "1 N at 0.982, 1 B at 1.429", "bader_charge_e": 0.25, "gap_on_a_mesh_that_misses_the_band_edges_eV": 4.29}}, {"height_ang": -3.76, "segregation_energy_eV": {"r2SCAN": 0.127}, "r2SCAN": {"neighbours_ang": "1 N at 1.003, 1 B at 1.395, 1 N at 1.745, 2 B at 1.864", "bader_charge_e": 0.26, "gap_on_a_mesh_that_misses_the_band_edges_eV": 3.73}}, {"height_ang": 3.9, "segregation_energy_eV": {"r2SCAN": 0.03}, "r2SCAN": {"neighbours_ang": "1 N at 1.002, 1 B at 1.398, 1 N at 1.745, 1 B at 1.851, 1 B at 1.889", "bader_charge_e": 0.26, "gap_on_a_mesh_that_misses_the_band_edges_eV": 3.81}}, {"height_ang": -4.47, "segregation_energy_eV": {"r2SCAN": 0.115}, "r2SCAN": {"neighbours_ang": "1 N at 1.002, 1 B at 1.398, 1 N at 1.746, 1 B at 1.852, 1 B at 1.888", "bader_charge_e": 0.26, "gap_on_a_mesh_that_misses_the_band_edges_eV": 3.72}}, {"height_ang": 4.61, "segregation_energy_eV": {"r2SCAN": 0.044}, "r2SCAN": {"neighbours_ang": "1 N at 1.003, 1 B at 1.394, 1 N at 1.747, 2 B at 1.865", "bader_charge_e": 0.25, "gap_on_a_mesh_that_misses_the_band_edges_eV": 3.8}}, {"height_ang": -10.02, "segregation_energy_eV": {"r2SCAN": 0.132}, "r2SCAN": {"neighbours_ang": "1 N at 1.003, 1 B at 1.394, 1 N at 1.745, 2 B at 1.864", "bader_charge_e": 0.26, "gap_on_a_mesh_that_misses_the_band_edges_eV": 3.64}}, {"height_ang": -10.72, "segregation_energy_eV": {"r2SCAN": 0.119}, "r2SCAN": {"neighbours_ang": "1 N at 1.002, 1 B at 1.398, 1 N at 1.745, 1 B at 1.851, 1 B at 1.889", "bader_charge_e": 0.26, "gap_on_a_mesh_that_misses_the_band_edges_eV": 3.63}}, {"height_ang": -11.38, "role": "the reference", "stands_at_eV": 0.082, "r2SCAN": {"neighbours_ang": "1 N at 1.001, 1 B at 1.398, 1 N at 1.755, 2 B at 1.875", "bader_charge_e": 0.25, "gap_on_a_mesh_that_misses_the_band_edges_eV": 3.67}}], "clean_fault_r2SCAN": {"energy_mJ_per_m2": 208, "expansion_along_the_normal_ang": 0.037, "volume_for_each_site_ang3": 5.89}, "perfect_crystal_r2SCAN": {"space_group": "F-43m (216)", "unstrained_cell_to_which_the_indices_refer": {"a_ang": 3.61, "b_ang": 3.61, "c_ang": 3.61, "alpha": 90.0, "beta": 90.0, "gamma": 90.0}, "bulk_modulus_at_fixed_shape_and_sites_GPa": 391, "unstrained_gap_eV": 5.0}, "structures_r2SCAN": {"about": "The atoms are those nearest the guest, in Å from it, with z along the fault's normal.", "cell_ang": [[7.657, -4.421, 0.0], [0.0, 8.842, 0.0], [0.0, 0.0, 22.962]], "at_a_height_of_1.12_ang": ["H 0.000 0.000 0.000", "N 0.000 -0.138 0.973", "B -0.001 -0.163 -1.412", "B -0.001 1.368 1.339", "N -0.001 1.327 -1.426", "B 1.304 -0.898 1.314", "B -1.305 -0.898 1.314", "N -1.284 -0.893 -1.427", "N 1.283 -0.893 -1.427", "N 1.269 2.057 0.732", "N -1.270 2.057 0.732", "B 1.288 2.060 -0.848", "B -1.289 2.060 -0.848", "N 2.544 -0.149 0.727", "N -2.545 -0.149 0.727", "B 2.557 -0.138 -0.850", "B -2.558 -0.138 -0.850", "N -1.274 -2.349 0.727", "N 1.273 -2.349 0.727", "B 1.269 -2.370 -0.850", "B -1.270 -2.370 -0.850"], "at_the_reference": ["H 0.000 0.000 0.000", "N 0.000 0.423 0.907", "B 0.000 0.499 -1.306", "N 0.000 -1.001 -1.441", "B 1.318 -0.307 1.297", "B -1.319 -0.307 1.297", "N 1.276 1.203 -1.441", "N -1.276 1.203 -1.441", "N 1.276 -1.750 0.691", "N -1.276 -1.750 0.691", "B 0.000 1.952 1.233", "B 1.297 -1.751 -0.882", "B -1.297 -1.751 -0.882", "N 2.544 0.451 0.691", "N -2.544 0.451 0.691", "B 2.556 0.443 -0.879", "B -2.557 0.443 -0.879", "B 0.000 -2.496 1.217"]}, "run_times": ["r²SCAN relaxation of the perfect crystal, in the DFT code (2 atoms): 6 s on 8 vCPUs (AMD EPYC).", "r²SCAN relaxation of a fault, with single points of it and of the perfect crystal, in the DFT code, 2 runs (22 to 46 atoms): 34 to 106 s each on 16 vCPUs (AMD EPYC).", "a search of a guest's sites and forms on the learned potential PET-MAD (264 atoms): 682 s on 16 vCPUs (AMD EPYC).", "r²SCAN runs of the wide cell without a guest, in the DFT code, 2 runs (264 atoms): 11 to 66 s each on 16 vCPUs (AMD EPYC).", "r²SCAN relaxation and single point of a guest at one site, in the DFT code, 28 runs (265 atoms): 219 to 1,009 s each on 16 vCPUs (AMD EPYC, Intel Xeon).", "HSE06 single points on r²SCAN's structures, in the DFT code (265 atoms): 687 s on 32 vCPUs (AMD EPYC).", "PBEsol search for the perfect crystal's volume, in the DFT code (2 atoms): 4 s on 8 vCPUs (AMD EPYC).", "PBEsol single points on r²SCAN's structures, in the DFT code, 2 runs (265 atoms): 123 to 256 s each on 16 vCPUs (Intel Xeon)."]}